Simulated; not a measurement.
{"subject": "Diffusion of Li along the Σ5 (310)[001] symmetric tilt boundary of Rh (fcc)", "series": ["Solutes and the host's own atoms diffusing along the Σ5 (310)[001] symmetric tilt boundary of Rh (fcc), in which the moving element changes", "Diffusion of Li along grain boundaries of Rh (fcc), in which the boundary changes", "Diffusion of Li along the Σ5 (310)[001] symmetric tilt boundary of metals, in which the host changes"], "method": "Plane-wave PAW r²SCAN, at a cutoff of 450 eV, with no spin–orbit coupling, zero-point energy, tunnelling or entropy. The periodic cell has 152 sites and one defect, 9.7 Å from its images. Its size is fixed, as are the atoms at its second boundary, 11.8 Å away. The perfect crystal's cell has 108 sites, and meshes that are about as dense. A learned potential proposed the defect's forms and the hops between them, some of several atoms at once, within about 4.5 Å of the boundary. An optimiser of ours then relaxed on r²SCAN's forces the forms that might be lowest, and the forms and saddles of the lowest routes, aiming at 0.03 eV/Å, on 4 k-points and with a Gaussian smearing of 0.25 eV. Those runs had no spin. It passed by those of the host's hops that the potential, corrected by the case's DFT results, put about 0.3 eV or more under their route's top. Hops in which atoms pass from site to site in a ring round the cell were left out. Each relaxed hop was traced from end to end, in steps that move no atom by more than about 1 Å, so a short one may have no points but its ends and its top. No frequencies were calculated. Each energy is a single point on 28 k-points, with a search for lower electronic states, extrapolated from a smearing of 0.15 eV. There the program solves a few k-points and interpolates to the rest, and the search's trials take a coarser mesh. The other methods are such single points on r²SCAN's deciding structures, on 28 k-points, scaled to their own volume of Rh: PBEsol (360 eV, lengths × 0.9943) and RPBE (360 eV, lengths × 1.0142). Lengths, charges and moments are r²SCAN's. A route is a chain of hops that carries Li on without end, at least partly along the named direction, and its migration barrier is its highest point over that defect's lowest form. A guest and its vacancy or extra atom travel together, within about half the cell's width, so routes on which they part are left out. Each activation energy counts from the lowest state in its own cell, so where the boundary binds the mover it can have a higher one than the crystal and still carry more. An activation energy adds the cost of forming that defect from the lowest state of Li in the same cell, with the host's atoms taken from or given to the perfect crystal.", "known_errors": "In random cases without a gap, a second search, twice as hard and on another potential, changed the easiest direction's value by 0.03 eV on average (2% of the mean value), and by over 0.1 eV in 4 of 32, and the other direction's by 0.02 eV on average (1% of the mean value), and by over 0.1 eV in 3 of 32. In tests, mostly of metals' grain boundaries, a new search in a cell of about twice the area changed the easiest direction's value by 0.15 eV on average (8% of the mean value), and by over 0.1 eV in 7 of 12, and the other direction's by 0.13 eV on average (6% of the mean value), and by over 0.1 eV in 3 of 11. One ordered boundary or interface at 0 K isn't a real one, which is more disordered and has many routes.", "lab_check": "This sort missed its lab check, of activation energies in metals. Differences between guests in one metal were off by 0.41 eV, or 148% of their measured size. Differences between metals' self-diffusion were off by 0.50 eV, or 54% of their measured size. Most guests' measurements are of the triple product, which includes segregation, and were compared with the route's top over the guest in the perfect crystal. The median of three of our higher-energy boundaries stood for a polycrystal. Each was taken in its easiest direction, though a real polycrystal needs the harder ones too.", "clean_boundary": {"method": "r²SCAN", "crystal": "fcc", "sigma": 5, "disorientation_deg": 36.87, "energy_J_m2": 1.458, "excess_volume_A": 0.35, "work_of_separation_J_m2": 4.14, "roomiest_hole_radius_A": 2.08, "roomiest_hole_radius_in_the_bulk_A": 1.9, "repeat_in_coincidence_cells": 1, "found_by": "A search of 3,467 trials on interatomic potentials, ranked by the learned PET-MAD, varied the grains' slide, the boundary's number of atoms and its repeat, at the crystal's composition. r²SCAN relaxed the lowest candidates, and this is the lowest of those that ended soundly, or the simplest that ties with it."}, "doubts": ["Some of these results are doubtful; see the notes after them."], "in_the_perfect_crystal": [{"defect": "Li on a site", "searched": {"PET-MAD": {"starts": 5, "forms": 1}, "r²SCAN": {"forms": 1}}, "forms": [{"form": "A", "Li": {"neighbours_A": {"Rh": [2.67, 2.67, 2.67, 2.67, 2.67, 2.67, 2.67, 2.67, 2.67, 2.68, 2.68, 2.68]}, "next_atom_beyond_those_A": 3.78, "Voronoi_volume_A3": 13.5, "from_the_nearest_Rh_site_A": 0.0, "Bader_charge_e": 0.85}, "over_the_lowest_form_eV": {"r²SCAN": 0.0}}], "lowest_form_over_the_lowest_state_of_Li_here_eV": {"r²SCAN": 0.0, "PBEsol": 0.0, "RPBE": 0.0}}, {"defect": "Li in place of Rh, with one Rh vacancy", "searched": {"PET-MAD": {"starts": 20, "forms": 5, "paths": 13}, "r²SCAN": {"forms": 4, "paths": 2, "further_tops_looked_at": 1}}, "forms": [{"form": "A", "Li": {"neighbours_A": {"Rh": [2.67, 2.68, 2.68, 2.68, 2.68, 2.68, 2.68, 2.68, 2.68, 2.68, 2.68, 2.68]}, "next_atom_beyond_those_A": 3.78, "Voronoi_volume_A3": 13.6, "from_the_nearest_Rh_site_A": 0.0, "Bader_charge_e": 0.85}, "emptiest_Rh_site_before_it_was_emptied": {"neighbours_A": {"Rh": [2.69, 2.69, 2.69, 2.69, 2.69, 2.69, 2.69, 2.69, 2.69, 2.69, 2.69, 2.69]}, "next_atom_beyond_those_A": 3.8, "Voronoi_volume_A3": 13.7}, "nearest_atom_to_that_site_now_A": 2.64, "Li_to_that_A": 7.11, "over_the_lowest_form_eV": {"r²SCAN": 0.0}}, {"form": "B", "Li": {"neighbours_A": {"Rh": [2.66, 2.66, 2.66, 2.66, 2.68, 2.68, 2.69, 2.69, 2.69, 2.69, 2.69, 2.73]}, "next_atom_beyond_those_A": 3.76, "Voronoi_volume_A3": 13.6, "from_the_nearest_Rh_site_A": 0.04, "Bader_charge_e": 0.85}, "emptiest_Rh_site_before_it_was_emptied": {"neighbours_A": {"Rh": [2.69, 2.69, 2.69, 2.69, 2.69, 2.69, 2.69, 2.69, 2.69, 2.69, 2.69, 2.69]}, "next_atom_beyond_those_A": 3.8, "Voronoi_volume_A3": 13.7}, "nearest_atom_to_that_site_now_A": 2.64, "Li_to_that_A": 5.34, "over_the_lowest_form_eV": {"r²SCAN": 0.0}}, {"form": "C", "Li": {"neighbours_A": {"Rh": [2.66, 2.66, 2.67, 2.68, 2.68, 2.68, 2.68, 2.68, 2.68, 2.68, 2.7, 2.7]}, "next_atom_beyond_those_A": 3.78, "Voronoi_volume_A3": 13.6, "from_the_nearest_Rh_site_A": 0.0, "Bader_charge_e": 0.85}, "emptiest_Rh_site_before_it_was_emptied": {"neighbours_A": {"Rh": [2.69, 2.69, 2.69, 2.69, 2.69, 2.69, 2.69, 2.69, 2.69, 2.69, 2.69, 2.69]}, "next_atom_beyond_those_A": 3.8, "Voronoi_volume_A3": 13.7}, "nearest_atom_to_that_site_now_A": 2.64, "Li_to_that_A": 4.65, "over_the_lowest_form_eV": {"r²SCAN": 0.03}}, {"form": "D", "Li": {"neighbours_A": {"Rh": [2.64, 2.64, 2.64, 2.64, 2.66, 2.66, 2.72, 2.72, 2.72, 2.72, 2.76]}, "next_atom_beyond_those_A": 3.68, "Voronoi_volume_A3": 14.8, "from_the_nearest_Rh_site_A": 0.09, "Bader_charge_e": 0.85}, "emptiest_Rh_site_before_it_was_emptied": {"neighbours_A": {"Rh": [2.69, 2.69, 2.69, 2.69, 2.69, 2.69, 2.69, 2.69, 2.69, 2.69, 2.69, 2.69]}, "next_atom_beyond_those_A": 3.8, "Voronoi_volume_A3": 13.7}, "nearest_atom_to_that_site_now_A": 2.59, "Li_to_that_A": 2.59, "over_the_lowest_form_eV": {"r²SCAN": 0.1}}], "lowest_form_over_the_lowest_state_of_Li_here_eV": {"r²SCAN": 1.79, "PBEsol": 2.03, "RPBE": 1.68}, "main_hops": [{"hop": 1, "between_forms": ["D", "D"], "atoms_that_move_A": [["Li", 2.5]], "Li_at_the_top": {"neighbours_A": {"Rh": [2.4, 2.4, 2.41, 2.41]}, "next_atom_beyond_those_A": 2.93, "Voronoi_volume_A3": 16.8, "Bader_charge_e": 0.85}, "top_over_its_two_ends_eV": {"r²SCAN": [0.45, 0.45]}, "top_over_the_lowest_form_eV": {"r²SCAN": 0.55}}, {"hop": 2, "between_forms": ["D", "D"], "atoms_that_move_A": [["Rh", 2.66]], "Rh_at_the_top": {"neighbours_A": {"Li": [2.35], "Rh": [2.42, 2.48, 2.58, 2.74, 2.75]}, "next_atom_beyond_those_A": 3.11, "Voronoi_volume_A3": 17.1, "Bader_charge_e": -0.04}, "top_over_its_two_ends_eV": {"r²SCAN": [1.57, 1.57]}, "top_over_the_lowest_form_eV": {"r²SCAN": 1.68}}], "lowest_route_in_any_direction": {"hops_in_a_repeat": 4, "repeat_A": 2.69, "highest_hop": 2, "migration_barrier_eV": {"r²SCAN": 1.68, "PBEsol": 1.75, "RPBE": 1.55}}}, {"defect": "Li as an interstitial, or on a site beside an interstitial Rh atom", "searched": {"PET-MAD": {"starts": 41, "forms": 3, "paths": 27}, "r²SCAN": {"forms": 1, "paths": 1}}, "forms": [{"form": "A", "Li": {"neighbours_A": {"Rh": [2.11, 2.11, 2.11, 2.11, 2.11, 2.11]}, "next_atom_beyond_those_A": 3.28, "Voronoi_volume_A3": 9.4, "from_the_nearest_Rh_site_A": 1.9, "Bader_charge_e": 0.77}, "over_the_lowest_form_eV": {"r²SCAN": 0.0}}], "lowest_form_over_the_lowest_state_of_Li_here_eV": {"r²SCAN": 3.1, "PBEsol": 3.23, "RPBE": 3.04}, "main_hops": [{"hop": 1, "between_forms": ["A", "A"], "atoms_that_move_A": [["Li", 2.69]], "Li_at_the_top": {"neighbours_A": {"Rh": [1.86, 1.86]}, "next_atom_beyond_those_A": 2.37, "Voronoi_volume_A3": 10.0, "Bader_charge_e": 0.78}, "top_over_its_two_ends_eV": {"r²SCAN": [1.66, 1.66]}, "top_over_the_lowest_form_eV": {"r²SCAN": 1.66}}], "lowest_route_in_any_direction": {"hops_in_a_repeat": 1, "repeat_A": 2.69, "highest_hop": 1, "migration_barrier_eV": {"r²SCAN": 1.66, "PBEsol": 1.69, "RPBE": 1.52}}}], "at_the_boundary": [{"defect": "Li on a site", "searched": {"PET-MAD": {"starts": 23, "forms": 7}, "r²SCAN": {"forms": 2}}, "forms": [{"form": "A", "Li": {"height_A": 0.78, "neighbours_A": {"Rh": [2.67, 2.67, 2.68, 2.69, 2.8, 2.84, 2.84, 2.86, 2.86, 2.94, 3.09]}, "next_atom_beyond_those_A": 3.34, "Voronoi_volume_A3": 16.4, "from_the_nearest_Rh_site_A": 0.23, "Bader_charge_e": 0.86}, "over_the_lowest_form_eV": {"r²SCAN": 0.0}}], "lowest_form_over_the_lowest_state_of_Li_here_eV": {"r²SCAN": 0.0, "PBEsol": 0.0, "RPBE": 0.0}}, {"defect": "Li in place of Rh, with one Rh vacancy", "searched": {"PET-MAD": {"starts": 167, "forms": 158, "paths": 676}, "r²SCAN": {"forms": 24, "paths": 16, "further_tops_looked_at": 20}}, "forms": [{"form": "A", "Li": {"height_A": 0.71, "neighbours_A": {"Rh": [2.65, 2.68, 2.72, 2.77, 2.8, 2.82, 2.85, 2.94, 2.98, 3.02, 3.04, 3.14, 3.27, 3.3]}, "next_atom_beyond_those_A": 3.62, "Voronoi_volume_A3": 16.7, "from_the_nearest_Rh_site_A": 0.34, "Bader_charge_e": 0.87}, "emptiest_Rh_site_before_it_was_emptied": {"height_A": 1.77, "neighbours_A": {"Rh": [2.45, 2.6, 2.63, 2.63, 2.64, 2.64, 2.67, 2.67, 2.72, 2.72]}, "next_atom_beyond_those_A": 3.56, "Voronoi_volume_A3": 14.3}, "nearest_atom_to_that_site_now_A": 2.19, "Li_to_that_A": 4.56, "over_the_lowest_form_eV": {"r²SCAN": 0.0}}, {"form": "B", "Li": {"height_A": 0.6, "neighbours_A": {"Rh": [2.64, 2.65, 2.74, 2.81, 2.85, 2.89, 2.95, 2.96, 3.03, 3.09, 3.11]}, "next_atom_beyond_those_A": 3.34, "Voronoi_volume_A3": 17.8, "from_the_nearest_Rh_site_A": 0.43, "Bader_charge_e": 0.87}, "emptiest_Rh_site_before_it_was_emptied": {"height_A": 0.58, "neighbours_A": {"Rh": [2.45, 2.59, 2.59, 2.6, 2.61, 2.7, 2.7, 2.72, 2.72]}, "next_atom_beyond_those_A": 3.22, "Voronoi_volume_A3": 14.4}, "nearest_atom_to_that_site_now_A": 2.31, "Li_to_that_A": 2.36, "over_the_lowest_form_eV": {"r²SCAN": 0.03}}, {"form": "C", "Li": {"height_A": 0.66, "neighbours_A": {"Rh": [2.62, 2.66, 2.71, 2.78, 2.8, 2.88, 3.01, 3.01, 3.01, 3.1, 3.12, 3.14, 3.28]}, "next_atom_beyond_those_A": 3.58, "Voronoi_volume_A3": 17.7, "from_the_nearest_Rh_site_A": 0.45, "Bader_charge_e": 0.87}, "emptiest_Rh_site_before_it_was_emptied": {"height_A": 0.58, "neighbours_A": {"Rh": [2.45, 2.59, 2.59, 2.6, 2.61, 2.7, 2.7, 2.72, 2.72]}, "next_atom_beyond_those_A": 3.22, "Voronoi_volume_A3": 14.4}, "nearest_atom_to_that_site_now_A": 2.29, "Li_to_that_A": 2.4, "over_the_lowest_form_eV": {"r²SCAN": 0.08}}, {"form": "D", "Li": {"height_A": 0.79, "neighbours_A": {"Rh": [2.66, 2.67, 2.68, 2.71, 2.82, 2.82, 2.84, 2.87, 2.9, 3.04, 3.31]}, "next_atom_beyond_those_A": 3.36, "Voronoi_volume_A3": 17.1, "from_the_nearest_Rh_site_A": 0.21, "Bader_charge_e": 0.86}, "emptiest_Rh_site_before_it_was_emptied": {"height_A": 1.77, "neighbours_A": {"Rh": [2.45, 2.6, 2.63, 2.63, 2.64, 2.64, 2.67, 2.67, 2.72, 2.72]}, "next_atom_beyond_those_A": 3.56, "Voronoi_volume_A3": 14.3}, "nearest_atom_to_that_site_now_A": 2.21, "Li_to_that_A": 2.8, "over_the_lowest_form_eV": {"r²SCAN": 0.08}}, {"form": "E", "Li": {"height_A": 1.84, "neighbours_A": {"Rh": [2.4, 2.52, 2.54, 2.55, 2.56, 2.6, 2.67, 2.69, 2.73, 2.75]}, "next_atom_beyond_those_A": 3.57, "Voronoi_volume_A3": 13.7, "from_the_nearest_Rh_site_A": 0.07, "Bader_charge_e": 0.84}, "emptiest_Rh_site_before_it_was_emptied": {"height_A": 1.77, "neighbours_A": {"Rh": [2.45, 2.6, 2.63, 2.63, 2.64, 2.64, 2.67, 2.67, 2.72, 2.72]}, "next_atom_beyond_those_A": 3.56, "Voronoi_volume_A3": 14.3}, "nearest_atom_to_that_site_now_A": 2.15, "Li_to_that_A": 6.03, "over_the_lowest_form_eV": {"r²SCAN": 0.23}}, {"form": "F", "Li": {"height_A": 1.84, "neighbours_A": {"Rh": [2.38, 2.54, 2.54, 2.56, 2.57, 2.57, 2.66, 2.68, 2.78, 2.81]}, "next_atom_beyond_those_A": 3.58, "Voronoi_volume_A3": 13.8, "from_the_nearest_Rh_site_A": 0.09, "Bader_charge_e": 0.84}, "emptiest_Rh_site_before_it_was_emptied": {"height_A": 1.77, "neighbours_A": {"Rh": [2.45, 2.6, 2.63, 2.63, 2.64, 2.64, 2.67, 2.67, 2.72, 2.72]}, "next_atom_beyond_those_A": 3.56, "Voronoi_volume_A3": 14.3}, "nearest_atom_to_that_site_now_A": 2.16, "Li_to_that_A": 3.83, "over_the_lowest_form_eV": {"r²SCAN": 0.31}}, {"form": "G", "Li": {"height_A": 1.85, "neighbours_A": {"Rh": [2.38, 2.51, 2.51, 2.53, 2.56, 2.57, 2.67, 2.75, 2.77, 2.86]}, "next_atom_beyond_those_A": 3.55, "Voronoi_volume_A3": 13.7, "from_the_nearest_Rh_site_A": 0.15, "Bader_charge_e": 0.84}, "emptiest_Rh_site_before_it_was_emptied": {"height_A": 0.58, "neighbours_A": {"Rh": [2.45, 2.59, 2.59, 2.6, 2.61, 2.7, 2.7, 2.72, 2.72]}, "next_atom_beyond_those_A": 3.22, "Voronoi_volume_A3": 14.4}, "nearest_atom_to_that_site_now_A": 2.21, "Li_to_that_A": 4.73, "over_the_lowest_form_eV": {"r²SCAN": 0.37}}, {"form": "H", "Li": {"height_A": 1.76, "neighbours_A": {"Rh": [2.44, 2.53, 2.59, 2.62, 2.62, 2.63, 2.66, 2.69, 2.72, 2.76]}, "next_atom_beyond_those_A": 3.48, "Voronoi_volume_A3": 14.1, "from_the_nearest_Rh_site_A": 0.02, "Bader_charge_e": 0.84}, "emptiest_Rh_site_before_it_was_emptied": {"height_A": 2.27, "neighbours_A": {"Rh": [2.59, 2.59, 2.67, 2.67, 2.68, 2.68, 2.69, 2.7, 2.71, 2.71, 2.73]}, "next_atom_beyond_those_A": 3.31, "Voronoi_volume_A3": 14.2}, "nearest_atom_to_that_site_now_A": 2.43, "Li_to_that_A": 4.62, "over_the_lowest_form_eV": {"r²SCAN": 0.63}}, {"form": "I", "Li": {"height_A": 0.57, "neighbours_A": {"Rh": [2.4, 2.55, 2.56, 2.59, 2.61, 2.71, 2.72, 2.72, 2.72]}, "next_atom_beyond_those_A": 3.19, "Voronoi_volume_A3": 14.2, "from_the_nearest_Rh_site_A": 0.02, "Bader_charge_e": 0.84}, "emptiest_Rh_site_before_it_was_emptied": {"height_A": 2.27, "neighbours_A": {"Rh": [2.59, 2.59, 2.67, 2.67, 2.68, 2.68, 2.69, 2.7, 2.71, 2.71, 2.73]}, "next_atom_beyond_those_A": 3.31, "Voronoi_volume_A3": 14.2}, "nearest_atom_to_that_site_now_A": 2.41, "Li_to_that_A": 4.24, "over_the_lowest_form_eV": {"r²SCAN": 0.69}}, {"form": "J", "Li": {"height_A": 1.16, "neighbours_A": {"Rh": [2.35, 2.39, 2.44, 2.55, 2.55, 2.6]}, "next_atom_beyond_those_A": 2.94, "Voronoi_volume_A3": 15.5, "from_the_nearest_Rh_site_A": 1.64, "Bader_charge_e": 0.84}, "emptiest_Rh_site_before_it_was_emptied": {"height_A": 1.77, "neighbours_A": {"Rh": [2.45, 2.6, 2.63, 2.63, 2.64, 2.64, 2.67, 2.67, 2.72, 2.72]}, "next_atom_beyond_those_A": 3.56, "Voronoi_volume_A3": 14.3}, "nearest_atom_to_that_site_now_A": 2.01, "Li_to_that_A": 2.01, "host_atoms_well_off_their_sites": 1, "over_the_lowest_form_eV": {"r²SCAN": 0.88}}, {"form": "K", "Li": {"height_A": 0.56, "neighbours_A": {"Rh": [2.4, 2.54, 2.58, 2.59, 2.64, 2.71, 2.72, 2.74, 2.79, 3.02]}, "next_atom_beyond_those_A": 3.32, "Voronoi_volume_A3": 14.3, "from_the_nearest_Rh_site_A": 0.14, "Bader_charge_e": 0.84}, "emptiest_Rh_site_before_it_was_emptied": {"height_A": 1.77, "neighbours_A": {"Rh": [2.45, 2.6, 2.63, 2.63, 2.64, 2.64, 2.67, 2.67, 2.72, 2.72]}, "next_atom_beyond_those_A": 3.56, "Voronoi_volume_A3": 14.3}, "nearest_atom_to_that_site_now_A": 1.6, "Li_to_that_A": 4.43, "host_atoms_well_off_their_sites": 1, "over_the_lowest_form_eV": {"r²SCAN": 1.02}}], "lowest_form_over_the_lowest_state_of_Li_here_eV": {"r²SCAN": 1.27, "PBEsol": 1.38, "RPBE": 1.14}, "main_hops": [{"hop": 1, "between_forms": ["F", "J"], "atoms_that_move_A": [["Li", 2.05], ["Rh", 0.88]], "Li_at_the_top": {"height_A": 1.36, "neighbours_A": {"Rh": [2.32, 2.36, 2.38, 2.49, 2.7, 2.84, 2.84]}, "next_atom_beyond_those_A": 3.14, "Voronoi_volume_A3": 15.7, "Bader_charge_e": 0.84}, "top_over_its_two_ends_eV": {"r²SCAN": [0.65, 0.07]}, "top_over_the_lowest_form_eV": {"r²SCAN": 0.96}}, {"hop": 2, "between_forms": ["E", "one that isn't listed"], "atoms_that_move_A": [["Rh", 2.32]], "Rh_at_the_top": {"height_A": 1.12, "neighbours_A": {"Rh": [2.43, 2.44, 2.44]}, "next_atom_beyond_those_A": 2.81, "Voronoi_volume_A3": 17.4, "Bader_charge_e": 0.03}, "top_over_the_lowest_form_eV": {"r²SCAN": 1.07}}, {"hop": 3, "between_forms": ["H", "E"], "atoms_that_move_A": [["Rh", 2.65]], "Rh_at_the_top": {"height_A": 1.59, "neighbours_A": {"Rh": [2.43, 2.49, 2.51, 2.63, 2.66, 2.79, 2.85, 3.04]}, "next_atom_beyond_those_A": 3.19, "Voronoi_volume_A3": 16.8, "Bader_charge_e": 0.03}, "top_over_its_two_ends_eV": {"r²SCAN": [0.47, 0.87]}, "top_over_the_lowest_form_eV": {"r²SCAN": 1.1}}, {"hop": 4, "between_forms": ["one that isn't listed", "one that isn't listed"], "atoms_that_move_A": [["Rh", 2.32]], "Rh_at_the_top": {"height_A": 1.1, "neighbours_A": {"Rh": [2.43, 2.44, 2.44]}, "next_atom_beyond_those_A": 2.8, "Voronoi_volume_A3": 17.3, "Bader_charge_e": 0.03}, "top_over_the_lowest_form_eV": {"r²SCAN": 1.14}}, {"hop": 5, "between_forms": ["G", "D"], "atoms_that_move_A": [["Li", 2.72], ["Rh", 2.56]], "Li_at_the_top": {"height_A": 1.09, "neighbours_A": {"Rh": [2.35, 2.48, 2.56, 2.58, 2.77, 2.81, 2.9, 2.96]}, "next_atom_beyond_those_A": 3.09, "Voronoi_volume_A3": 16.1, "Bader_charge_e": 0.85}, "top_over_its_two_ends_eV": {"r²SCAN": [0.78, 1.06]}, "top_over_the_lowest_form_eV": {"r²SCAN": 1.15}}, {"hop": 6, "between_forms": ["I", "K"], "atoms_that_move_A": [["Rh", 1.61]], "Rh_at_the_top": {"height_A": 1.6, "neighbours_A": {"Rh": [2.43, 2.49, 2.5, 2.63, 2.65, 2.83, 2.87, 3.01]}, "next_atom_beyond_those_A": 3.16, "Voronoi_volume_A3": 16.8, "Bader_charge_e": 0.03}, "top_over_its_two_ends_eV": {"r²SCAN": [0.47, 0.15]}, "top_over_the_lowest_form_eV": {"r²SCAN": 1.17}}], "lowest_route_along_[001]": {"hops_in_a_repeat": 12, "repeat_A": {"[001]": 3.8, "[1-30]": 0.0}, "highest_hop": 3, "migration_barrier_eV": {"r²SCAN": 1.1, "PBEsol": 1.18, "RPBE": 1.06}}, "lowest_route_along_[1-30]": {"hops_in_a_repeat": 26, "repeat_A": {"[001]": 0.0, "[1-30]": 6.01}, "highest_hop": 6, "migration_barrier_eV": {"r²SCAN": 1.17, "PBEsol": 1.21, "RPBE": 1.1}}}, {"defect": "Li as an interstitial, or on a site beside an interstitial Rh atom", "searched": {"PET-MAD": {"starts": 138, "forms": 37, "paths": 518}, "r²SCAN": {"forms": 7, "paths": 9, "further_tops_looked_at": 6}}, "forms": [{"form": "A", "Li": {"height_A": 0.77, "neighbours_A": {"Rh": [2.31, 2.31, 2.37, 2.41, 2.43, 2.46, 2.46]}, "next_atom_beyond_those_A": 2.74, "Voronoi_volume_A3": 12.0, "from_the_nearest_Rh_site_A": 1.75, "Bader_charge_e": 0.82}, "host_atoms_well_off_their_sites": 1, "over_the_lowest_form_eV": {"r²SCAN": 0.0}}, {"form": "B", "Li": {"height_A": 1.82, "neighbours_A": {"Rh": [2.48, 2.51, 2.59, 2.6, 2.6, 2.61, 2.7, 2.71, 2.74, 2.74, 2.78, 2.79]}, "next_atom_beyond_those_A": 3.62, "Voronoi_volume_A3": 13.1, "from_the_nearest_Rh_site_A": 0.07, "Bader_charge_e": 0.84}, "Rh_atom_farthest_off_a_site": {"height_A": 1.19, "neighbours_A": {"Rh": [2.47, 2.5, 2.52, 2.52, 2.63, 2.63, 2.75, 2.75, 2.82, 3.1]}, "next_atom_beyond_those_A": 3.4, "Voronoi_volume_A3": 14.4, "from_the_nearest_Rh_site_A": 1.47}, "Li_to_that_A": 4.3, "host_atoms_well_off_their_sites": 4, "over_the_lowest_form_eV": {"r²SCAN": 0.78}}, {"form": "C", "Li": {"height_A": 0.2, "neighbours_A": {"Rh": [2.44, 2.45, 2.48, 2.65, 2.72, 2.76, 2.79, 2.8, 2.81, 2.84]}, "next_atom_beyond_those_A": 3.12, "Voronoi_volume_A3": 14.5, "from_the_nearest_Rh_site_A": 0.99, "Bader_charge_e": 0.85}, "Rh_atom_farthest_off_a_site": {"height_A": 1.16, "neighbours_A": {"Li": [2.44], "Rh": [2.44, 2.51, 2.51, 2.59, 2.66, 2.7, 2.75, 2.89, 3.0]}, "next_atom_beyond_those_A": 3.35, "Voronoi_volume_A3": 14.0, "from_the_nearest_Rh_site_A": 1.54}, "Li_to_that_A": 2.44, "host_atoms_well_off_their_sites": 3, "over_the_lowest_form_eV": {"r²SCAN": 0.8}}, {"form": "D", "Li": {"height_A": 1.09, "neighbours_A": {"Rh": [2.6, 2.65, 2.67, 2.68, 2.68, 2.7, 2.71, 2.72, 2.73, 2.75, 2.77]}, "next_atom_beyond_those_A": 3.49, "Voronoi_volume_A3": 14.6, "from_the_nearest_Rh_site_A": 0.11, "Bader_charge_e": 0.85}, "Rh_atom_farthest_off_a_site": {"height_A": 1.17, "neighbours_A": {"Rh": [2.44, 2.5, 2.5, 2.52, 2.58, 2.69, 2.72, 2.92, 2.97], "Li": [2.75]}, "next_atom_beyond_those_A": 3.33, "Voronoi_volume_A3": 14.3, "from_the_nearest_Rh_site_A": 1.56}, "Li_to_that_A": 2.75, "host_atoms_well_off_their_sites": 4, "over_the_lowest_form_eV": {"r²SCAN": 0.92}}], "lowest_form_over_the_lowest_state_of_Li_here_eV": {"r²SCAN": 0.38, "PBEsol": 0.32, "RPBE": 0.41}, "main_hops": [{"hop": 1, "between_forms": ["B", "A"], "atoms_that_move_A": [["Rh", 2.68], ["Li", 2.17], ["Rh", 1.58], ["Rh", 1.47], ["Rh", 1.33], ["Rh", 1.08]], "Li_at_the_top": {"height_A": 1.84, "neighbours_A": {"Rh": [2.47, 2.48, 2.57, 2.58, 2.58, 2.6, 2.7, 2.7, 2.73, 2.75, 2.79]}, "next_atom_beyond_those_A": 3.41, "Voronoi_volume_A3": 13.4, "Bader_charge_e": 0.84}, "top_over_its_two_ends_eV": {"r²SCAN": [0.32, 1.09]}, "top_over_the_lowest_form_eV": {"r²SCAN": 1.09}}, {"hop": 2, "between_forms": ["C", "D"], "atoms_that_move_A": [["Rh", 1.69], ["Rh", 1.66], ["Rh", 1.55], ["Rh", 1.55], ["Rh", 1.21], ["Rh", 1.15], ["Li", 1.1]], "Li_at_the_top": {"height_A": 0.92, "neighbours_A": {"Rh": [2.56, 2.63, 2.65, 2.66, 2.66, 2.72, 2.75, 2.76, 2.8, 2.86]}, "next_atom_beyond_those_A": 3.28, "Voronoi_volume_A3": 15.4, "Bader_charge_e": 0.85}, "top_over_its_two_ends_eV": {"r²SCAN": [0.36, 0.24]}, "top_over_the_lowest_form_eV": {"r²SCAN": 1.16}}], "lowest_route_along_[001]": {"hops_in_a_repeat": 2, "repeat_A": {"[001]": 3.8, "[1-30]": 0.0}, "highest_hop": 1, "migration_barrier_eV": {"r²SCAN": 1.09, "PBEsol": 1.24, "RPBE": 0.99}}, "lowest_route_along_[1-30]": {"hops_in_a_repeat": 8, "repeat_A": {"[001]": 0.0, "[1-30]": 6.01}, "highest_hop": 2, "migration_barrier_eV": {"r²SCAN": 1.16, "PBEsol": 1.28, "RPBE": 0.99}}}], "result": {"in the perfect crystal": {"carried_in_r²SCAN_by": "Li in place of Rh, with one Rh vacancy", "activation_energy_eV": {"r²SCAN": 3.46, "PBEsol": 3.78, "RPBE": 3.23}}, "along [001]": {"carried_in_r²SCAN_by": "Li as an interstitial, or on a site beside an interstitial Rh atom", "activation_energy_eV": {"r²SCAN": 1.48, "PBEsol": 1.56, "RPBE": 1.39}}, "along [1-30]": {"carried_in_r²SCAN_by": "Li as an interstitial, or on a site beside an interstitial Rh atom", "activation_energy_eV": {"r²SCAN": 1.54, "PBEsol": 1.6, "RPBE": 1.4}}, "segregation_energy_eV_negative_if_bound": {"r²SCAN": -0.3, "PBEsol": -0.34, "RPBE": -0.32}, "easiest_top_over_the_lowest_state_in_the_perfect_crystal_eV": {"r²SCAN": 1.17, "PBEsol": 1.23, "RPBE": 1.08}, "easiest_direction_less_the_perfect_crystal_eV": {"r²SCAN": -1.99, "PBEsol": -2.22, "RPBE": -1.83}, "agreement": "The methods agree on the sign. In r²SCAN, PBEsol and RPBE the activation energy is lower along the boundary. They span 0.39 eV, or 18% of the largest.", "with_the_segregation_energy_counted": {"about": "That difference plus the segregation energy is the change in the activation energy of the flux of Li, while it's dilute and in equilibrium with the perfect crystal. A strongly bound one soon fills its sites, and then gains less.", "easiest_direction_less_the_perfect_crystal_eV": {"r²SCAN": -2.29, "PBEsol": -2.56, "RPBE": -2.15}, "agreement": "The methods agree on the sign. In r²SCAN, PBEsol and RPBE that flux has a lower activation energy along the boundary. They span 0.41 eV, or 16% of the largest."}, "log10_rates": {"about": "The common logarithm of (kT/h) exp(−E/kT), per second, with that activation energy as E. The prefactor is assumed, and entropies and correlation are left out, so it may be off by a few powers of ten.", "at_100_C": {"easiest direction": {"r²SCAN": -7.1, "PBEsol": -8.2, "RPBE": -5.9, "spread": 2.3}, "perfect crystal": {"r²SCAN": -33.8, "PBEsol": -38.2, "RPBE": -30.7, "spread": 7.5}}, "at_400_C": {"easiest direction": {"r²SCAN": 2.1, "PBEsol": 1.5, "RPBE": 2.7, "spread": 1.2}, "perfect crystal": {"r²SCAN": -12.8, "PBEsol": -15.2, "RPBE": -11.0, "spread": 4.2}}}}, "structures": {"of": "Li as an interstitial, or on a site beside an interstitial Rh atom, at the boundary, relaxed in r²SCAN", "cell_A": [[7.6012, 6.0093, 0.0], [-7.6012, 6.0093, 0.0], [0.0, 0.0, 23.541]], "boundary_at_z_A": 11.77, "symbols": "Rh Rh Rh Rh Rh Rh Rh Rh Rh Rh Rh Rh Rh Rh Rh Rh Rh Rh Rh Rh Rh Rh Rh Rh Rh Rh Rh Rh Rh Rh Rh Rh Rh Rh Rh Rh Rh Rh Rh Rh Rh Rh Rh Rh Rh Rh Rh Rh Rh Rh Rh Rh Rh Rh Rh Rh Rh Rh Rh Rh Rh Rh Rh Rh Rh Rh Rh Rh Rh Rh Rh Rh Rh Rh Rh Rh Rh Rh Rh Rh Rh Rh Rh Rh Rh Rh Rh Rh Rh Rh Rh Rh Rh Rh Rh Rh Rh Rh Rh Rh Rh Rh Rh Rh Rh Rh Rh Rh Rh Rh Rh Rh Rh Rh Rh Rh Rh Rh Rh Rh Rh Rh Rh Rh Rh Rh Rh Rh Rh Rh Rh Rh Rh Rh Rh Rh Rh Rh Rh Rh Rh Rh Rh Rh Rh Rh Rh Rh Rh Rh Rh Rh Li", "lowest_form_A": [[-1.9, 8.8, 0.58], [-3.8, 6.89, 0.99], [-1.9, 11.11, 1.77], [-1.9, 8.11, 21.77], [-3.8, 9.9, 22.55], [-1.9, 11.8, 22.96], [1.9, 2.79, 0.58], [0.0, 0.88, 0.99], [1.9, 5.11, 1.77], [1.9, 2.1, 21.77], [0.0, 3.89, 22.55], [1.9, 5.79, 22.96], [1.9, 8.8, 0.58], [0.0, 6.89, 0.99], [1.9, 11.11, 1.77], [1.9, 8.11, 21.77], [0.0, 9.9, 22.55], [1.9, 11.8, 22.96], [5.7, 8.8, 0.58], [3.8, 6.89, 0.99], [5.7, 11.11, 1.77], [5.7, 8.11, 21.77], [3.8, 9.9, 22.55], [5.7, 11.8, 22.96], [-3.8, 9.3, 2.26], [-1.9, 7.5, 2.84], [-3.8, 11.69, 3.48], [-1.9, 9.88, 4.1], [-3.81, 8.08, 4.67], [-1.91, 6.29, 5.25], [-3.79, 10.48, 5.87], [-1.89, 8.67, 6.47], [-3.81, 6.88, 7.06], [-1.88, 11.09, 7.65], [-3.77, 9.26, 8.22], [-1.9, 7.44, 8.89], [-3.81, 11.68, 9.43], [-1.91, 9.82, 9.96], [-3.79, 8.05, 10.79], [-1.9, 6.14, 11.19], [-1.92, 9.26, 12.34], [-3.81, 11.19, 12.85], [-1.91, 6.96, 13.54], [-3.79, 8.76, 14.08], [-1.9, 10.56, 14.64], [-3.82, 6.36, 15.26], [-1.9, 8.16, 15.89], [-3.8, 9.96, 16.47], [-1.9, 11.74, 17.04], [-3.81, 7.54, 17.66], [-1.9, 9.34, 18.29], [-3.8, 11.13, 18.86], [-1.91, 6.92, 19.44], [-3.8, 8.72, 20.07], [-1.9, 10.53, 20.69], [-3.8, 6.31, 21.28], [0.0, 3.29, 2.27], [1.9, 1.49, 2.85], [0.0, 5.68, 3.48], [1.9, 3.87, 4.11], [0.0, 2.07, 4.68], [1.89, 0.28, 5.26], [-0.0, 4.47, 5.87], [1.89, 2.66, 6.51], [-0.0, 0.88, 7.11], [1.89, 5.07, 7.63], [-0.0, 3.27, 8.32], [1.87, 1.44, 8.96], [-0.0, 5.71, 9.43], [2.06, 3.84, 9.95], [-0.0, 1.52, 11.62], [2.02, 0.03, 11.18], [1.97, 3.3, 12.36], [-0.01, 5.27, 12.9], [1.89, 0.97, 13.5], [-0.0, 2.8, 14.03], [1.9, 4.55, 14.67], [-0.0, 0.36, 15.25], [1.89, 2.15, 15.88], [-0.0, 3.94, 16.48], [1.9, 5.74, 17.06], [-0.0, 1.53, 17.66], [1.9, 3.33, 18.29], [-0.0, 5.13, 18.87], [1.9, 0.9, 19.43], [-0.0, 2.7, 20.06], [1.9, 4.52, 20.69], [0.0, 0.3, 21.28], [0.0, 9.3, 2.26], [1.9, 7.5, 2.84], [0.0, 11.69, 3.48], [1.9, 9.88, 4.1], [0.0, 8.08, 4.66], [1.91, 6.29, 5.25], [-0.0, 10.48, 5.87], [1.89, 8.66, 6.47], [-0.0, 6.88, 7.04], [1.88, 11.09, 7.65], [-0.0, 9.26, 8.27], [1.89, 7.44, 8.9], [-0.0, 11.66, 9.52], [1.9, 9.82, 9.96], [-0.0, 8.06, 10.79], [1.89, 6.14, 11.19], [1.91, 9.26, 12.34], [-0.0, 11.12, 12.78], [1.9, 6.96, 13.54], [-0.0, 8.76, 14.03], [1.89, 10.56, 14.64], [-0.0, 6.37, 15.31], [1.9, 8.16, 15.89], [-0.0, 9.95, 16.46], [1.89, 11.74, 17.04], [-0.0, 7.55, 17.68], [1.9, 9.34, 18.29], [-0.0, 11.13, 18.86], [1.9, 6.92, 19.44], [-0.0, 8.72, 20.07], [1.9, 10.53, 20.69], [-0.0, 6.31, 21.28], [3.8, 9.3, 2.26], [5.7, 7.5, 2.85], [3.8, 11.69, 3.48], [5.7, 9.88, 4.11], [3.81, 8.09, 4.67], [5.71, 6.29, 5.26], [3.79, 10.48, 5.87], [5.71, 8.67, 6.51], [3.81, 6.88, 7.06], [5.7, 11.08, 7.63], [3.77, 9.26, 8.22], [5.72, 7.45, 8.95], [3.8, 11.68, 9.44], [5.54, 9.85, 9.95], [3.79, 8.05, 10.78], [5.58, 6.04, 11.18], [5.62, 9.31, 12.36], [3.8, 11.18, 12.85], [5.7, 6.98, 13.5], [3.78, 8.76, 14.08], [5.7, 10.56, 14.67], [3.81, 6.36, 15.26], [5.71, 8.16, 15.88], [3.8, 9.96, 16.47], [5.7, 11.74, 17.06], [3.8, 7.54, 17.66], [5.7, 9.34, 18.29], [3.8, 11.13, 18.86], [5.7, 6.91, 19.43], [3.8, 8.72, 20.07], [5.7, 10.53, 20.69], [3.8, 6.31, 21.28], [-0.0, 3.86, 11.0]], "top_of_the_easiest_route_A": [[-1.9, 8.8, 0.58], [-3.8, 6.89, 0.99], [-1.9, 11.11, 1.77], [-1.9, 8.11, 21.77], [-3.8, 9.9, 22.55], [-1.9, 11.8, 22.96], [1.9, 2.79, 0.58], [0.0, 0.88, 0.99], [1.9, 5.11, 1.77], [1.9, 2.1, 21.77], [0.0, 3.89, 22.55], [1.9, 5.79, 22.96], [1.9, 8.8, 0.58], [0.0, 6.89, 0.99], [1.9, 11.11, 1.77], [1.9, 8.11, 21.77], [0.0, 9.9, 22.55], [1.9, 11.8, 22.96], [5.7, 8.8, 0.58], [3.8, 6.89, 0.99], [5.7, 11.11, 1.77], [5.7, 8.11, 21.77], [3.8, 9.9, 22.55], [5.7, 11.8, 22.96], [-3.8, 9.31, 2.26], [-1.9, 7.51, 2.85], [-3.8, 11.7, 3.48], [-1.9, 9.9, 4.11], [-3.8, 8.1, 4.68], [-1.9, 6.32, 5.25], [-3.8, 10.5, 5.88], [-1.9, 8.71, 6.52], [-3.79, 6.92, 7.07], [-1.9, 11.11, 7.65], [-3.8, 9.31, 8.29], [-1.91, 7.5, 8.9], [0.1, 10.89, 12.5], [-3.79, 8.05, 10.74], [-1.9, 6.21, 11.18], [-1.79, 9.05, 12.26], [-3.85, 10.44, 11.83], [-1.92, 6.86, 13.57], [-3.82, 8.69, 13.99], [-1.94, 10.55, 14.5], [-3.82, 6.29, 15.27], [-1.93, 8.13, 15.87], [-3.8, 9.92, 16.42], [-1.92, 11.7, 17.02], [-3.8, 7.51, 17.67], [-1.91, 9.32, 18.28], [-3.8, 11.11, 18.86], [-1.91, 6.9, 19.45], [-3.8, 8.7, 20.07], [-1.9, 10.52, 20.69], [-3.8, 6.31, 21.29], [0.0, 3.3, 2.26], [1.9, 1.5, 2.85], [0.0, 5.7, 3.47], [1.9, 3.89, 4.1], [0.01, 2.1, 4.68], [1.9, 0.3, 5.25], [0.0, 4.5, 5.87], [1.89, 2.69, 6.48], [0.01, 0.9, 7.06], [1.9, 5.11, 7.65], [0.01, 3.31, 8.28], [1.92, 1.5, 8.89], [-0.0, 5.71, 9.47], [1.9, 3.91, 10.01], [-0.05, 2.08, 10.74], [1.93, 0.23, 11.18], [1.73, 3.06, 12.34], [-0.02, 5.11, 12.77], [1.85, 0.84, 13.57], [0.01, 2.81, 14.16], [1.93, 4.49, 14.61], [0.03, 0.27, 15.37], [1.92, 2.11, 15.9], [0.0, 3.91, 16.51], [1.9, 5.7, 17.05], [0.0, 1.5, 17.68], [1.9, 3.31, 18.29], [0.0, 5.11, 18.87], [1.9, 0.88, 19.45], [0.0, 2.69, 20.06], [1.9, 4.51, 20.7], [-0.0, 0.3, 21.28], [-0.0, 9.31, 2.26], [1.9, 7.51, 2.85], [-0.0, 11.71, 3.47], [1.9, 9.9, 4.09], [0.0, 8.1, 4.68], [1.9, 6.3, 5.25], [0.0, 10.51, 5.88], [1.92, 8.7, 6.47], [-0.01, 6.91, 7.07], [1.92, 11.12, 7.63], [0.01, 9.32, 8.28], [1.89, 7.52, 8.87], [0.06, 11.72, 9.43], [1.9, 9.91, 9.99], [0.0, 8.11, 10.71], [1.87, 6.27, 11.19], [1.98, 9.1, 12.35], [6.37, 6.88, 13.31], [1.7, 6.88, 13.61], [-0.02, 8.71, 14.07], [1.86, 10.48, 14.63], [-0.04, 6.29, 15.32], [1.88, 8.12, 15.92], [-0.03, 9.91, 16.47], [1.91, 11.7, 17.08], [-0.03, 7.52, 17.67], [1.88, 9.32, 18.3], [-0.02, 11.11, 18.86], [1.89, 6.9, 19.44], [-0.01, 8.7, 20.07], [1.9, 10.52, 20.7], [-0.0, 6.31, 21.29], [3.8, 9.31, 2.26], [5.7, 7.51, 2.86], [3.8, 11.71, 3.47], [5.71, 9.9, 4.09], [3.8, 8.11, 4.67], [5.7, 6.31, 5.25], [3.81, 10.52, 5.85], [5.7, 8.71, 6.48], [3.8, 6.9, 7.05], [5.7, 11.11, 7.64], [3.8, 9.3, 8.24], [5.7, 7.49, 8.86], [3.81, 11.7, 9.47], [5.7, 9.91, 9.99], [3.83, 8.2, 10.68], [5.78, 6.08, 11.04], [5.7, 9.22, 12.39], [3.78, 11.12, 12.78], [4.01, 6.71, 12.75], [3.79, 8.82, 14.16], [5.68, 10.51, 14.68], [3.78, 6.32, 15.29], [5.7, 8.08, 15.86], [3.79, 9.92, 16.52], [5.67, 11.71, 17.08], [3.8, 7.52, 17.68], [5.7, 9.32, 18.28], [3.79, 11.11, 18.9], [5.7, 6.89, 19.43], [3.79, 8.7, 20.07], [5.7, 10.51, 20.69], [3.8, 6.3, 21.27], [-3.81, 11.72, 9.45], [-1.89, 9.87, 9.93]]}, "notes_on_the_results": {"doubts": ["For Li as an interstitial, or on a site beside an interstitial Rh atom, at the boundary: its highest hop along [001] moves 6 atoms at once, by 10.3 Å in all, in a cell only 9.7 Å wide, so its barrier may depend on that width.", "For Li as an interstitial, or on a site beside an interstitial Rh atom, at the boundary: its highest hop along [1-30] moves 7 atoms at once, by 9.9 Å in all, in a cell only 9.7 Å wide, so its barrier may depend on that width."]}, "run_times": ["search for forms and paths on the learned potential PET-MAD, 34 runs (107 to 153 atoms): 2 to 801 s each on 8 vCPUs (AMD EPYC, Intel Xeon).", "search for forms and paths on the learned potential PET-MAD, 3 runs (151 to 153 atoms): 54 to 3,816 s each on 16 vCPUs (AMD EPYC, Intel Xeon).", "force constants on the learned potential PET-MAD, from which DFT's optimiser starts, 27 runs (151 to 153 atoms): 41 to 253 s each on 8 vCPUs (AMD EPYC, Intel Xeon).", "r²SCAN relaxations of forms, paths and saddles in the DFT code, 35 runs (151 to 153 atoms): 13 to 165 s each on one H100.", "r²SCAN single point, with a search for lower electronic states, in the DFT code, 33 runs (107 to 153 atoms): 33 to 54 s each on one H100.", "PBEsol stresses of the perfect crystal, for its lattice, in the DFT code (1 atoms): 6 s on 16 vCPUs (AMD EPYC).", "PBEsol single point, with a search for lower electronic states, in the DFT code, 10 runs (151 to 153 atoms): 24 to 43 s each on one H100.", "RPBE stresses of the perfect crystal, for its lattice, in the DFT code (1 atoms): 5 s on 16 vCPUs (AMD EPYC).", "RPBE single point, with a search for lower electronic states, in the DFT code, 10 runs (151 to 153 atoms): 25 to 39 s each on one H100.", "r²SCAN single point, with a search for lower electronic states, in the DFT code, 2 runs (108 to 152 atoms): 39 to 40 s each on one H200.", "PBEsol single point, with a search for lower electronic states, in the DFT code (152 atoms): 24 s on one H200.", "RPBE single point, with a search for lower electronic states, in the DFT code (152 atoms): 23 s on one H200.", "r²SCAN relaxations of forms, paths and saddles in the DFT code, 8 runs (107 to 109 atoms): 256 to 699 s each on 8 vCPUs (AMD EPYC 9755).", "PBEsol single point, with a search for lower electronic states, in the DFT code, 7 runs (107 to 109 atoms): 139 to 525 s each on 8 vCPUs (AMD EPYC, AMD EPYC 9755).", "RPBE single point, with a search for lower electronic states, in the DFT code, 7 runs (107 to 109 atoms): 259 to 495 s each on 8 vCPUs (AMD EPYC, AMD EPYC 9755)."]}